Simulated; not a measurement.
{"what": "One Ar atom of 25 eV hits bare monoclinic HfO₂(-111), along the normal, as an ion from a plasma would", "aimed_at": "point 2 of an evenly scattered sequence", "series": "Other records change one of the energy, the projectile, the angle, the aim and the surface.", "method": "Born–Oppenheimer dynamics on r²SCAN forces from plane-wave PAW DFT in VASP, at a cutoff of 400 eV, with the PAW files O_GW_new, Hf_sv_GW and Ar_GW, the Γ point, Gaussian smearing of 0.08 eV and no dipole correction. Our script moved the atoms by velocity Verlet, with a varying time step. The slab was relaxed in r²SCAN, to forces of 0.03 eV/Å, and starts at rest, with no thermal or zero-point motion. The Ar arrives as a neutral atom with 25 eV far from the surface, and stands for an ion that has been neutralised on its way in. The atoms at the slab's back are on weak springs, with friction and a mass of at least 16 daltons, so that they take up the shock as a deep solid would. Atoms over 4.6 Å to the side of the first contact have a weaker friction, which takes up what would have spread sideways, unless the projectile has touched them or they're off their sites. Spin-polarised states are tried as atoms come loose. They're also tried every 70 steps while a bond is broken. If a trial's state is lower, and the atom or group that gains the moment is loose, that gets the difference back as motion, having been pulled back by too high a state. Otherwise the difference is lost. Whatever comes clear of the slab is taken out of the cell, and its energy is corrected for the rest of its way by calculating it and the slab apart. The run ends 60 fs after the last atom had 1 eV or was on its way out, or at a limit of time or steps. It goes on for up to 510 fs after the hardest collision while a halogen, or a projectile heavier than He, is driven in and most of the energy is potential, since it may then rebound. If a bond has changed, an atom other than H is over 2 Å from its place, or the slab has gained or lost an atom, it's then relaxed with its back held, which is a sudden quench.", "surface": "The slab was cut from the bulk crystal, with 3 trilayers, of which the lowest is held. Its back is bare and relaxed. For this impact it was thickened by 3.2 Å of its crystal. The cell is Hf₄₈O₉₆, over 131 Å², and 12.0 Å thick. Here only 27 atoms count as its back, and the rest are free.", "known_errors": "This is one trajectory, and no yield or mean. The first collision changes smoothly with the aim and the energy, but what leaves and what damage stays can change wholly with a shift of a few tenths of an Å, as a real surface's vibrations would bring. The surface is undamaged, where one under a plasma is soon disordered. The electrons stay in their ground state, so an ion's neutralisation energy and any heating of the electrons are left out. Along the part of its path that lies no more than 1 Å outside the slab, Lindhard and Scharff's formula puts the projectile's loss to them at 1.3 eV (5% of its energy), which is only a rough guide for so slow an atom, and ignores the slab's gap, which should lessen it. The usual cells' sizes and frictions were tested with the learned potential NEP89 and a ZBL repulsion, on 780 impacts of Ar at 25 to 75 eV on 13 surfaces, against cells of about 800 to 1,500 atoms, which for the amorphous ones were wider but no deeper. The projectile's fate was the same in 97%, and the energy that it kept differed by a mean 0.4% of the impact's. Where either cell lost an atom off its top, both lost as many in about 70%. The counts of broken bonds differed by 28% of their mean. This sort of impact hasn't been checked against measurements.", "depths": "Depths count down from the host's top, which is the highest atom of its own elements in the slab at rest, outside any loose molecule, and are negative above that. Bonds are judged by distance.", "first_atoms_near_the_line_of_flight_in_r²SCAN": [{"atom": "O", "depth_Å": 0.96, "off_the_line_by_Å": 0.83, "bonded_to": "3 Hf", "its_shortest_bond_Å": 2.05, "Bader_charge_e": -1.31}, {"atom": "Hf", "depth_Å": 1.48, "off_the_line_by_Å": 1.46, "bonded_to": "6 O", "its_shortest_bond_Å": 2.05, "Bader_charge_e": 2.61}, {"atom": "O", "depth_Å": 1.97, "off_the_line_by_Å": 1.94, "bonded_to": "4 Hf", "its_shortest_bond_Å": 2.11, "Bader_charge_e": -1.35}, {"atom": "O", "depth_Å": 3.54, "off_the_line_by_Å": 1.12, "bonded_to": "4 Hf", "its_shortest_bond_Å": 2.09, "Bader_charge_e": -1.34}], "outcome_in_r²SCAN": "The Ar is reflected, and keeps 1.84 eV (7.4% of its energy). Nothing else leaves within 229 fs. No bond is left broken or new.", "the_trajectory_in_r²SCAN": {"fs": 229, "steps": 96, "the_projectile's_greatest_depth_Å": 0.43, "its_closest_approaches_Å": {"Hf": 1.8, "O": 1.73}, "what_came_clear": [{"what": "Ar", "through": "the top", "clear_after_fs": 169, "kinetic_energy_far_away_eV": 1.84, "degrees_from_the_normal": 13, "turned_by_degrees": 167, "cost_of_the_rest_of_its_way_when_taken_out_eV": 0.02}], "greatest_kinetic_energy_of_one_of_the_slab's_atoms_eV": {"O": {"in_the_trajectory": 7.48, "from_a_head-on_collision_of_two_free_atoms": 20.42}, "Hf": {"in_the_trajectory": 4.13, "from_a_head-on_collision_of_two_free_atoms": 14.94}}, "where_the_energy_is_at_the_end_eV": {"the_motion_of_all_that_left": 1.84, "the_motion_of_all_that_stayed": 8.9, "potential_energy": 11.04, "taken_up_by_friction": 3.38, "lost_by_the_total's_error": -0.17}, "some_steps": {"columns": ["fs", "the projectile's depth, Å", "its kinetic energy, eV", "its nearest atom, Å", "the slab's kinetic energy, eV", "the potential energy, eV"], "rows": [[1.2, -2.77, 25.03, "O 3.58", 0.0, -0.03], [7.1, -2.12, 24.99, "O 3.10", 0.0, 0.0], [13.0, -1.47, 24.54, "O 2.57", 0.0, 0.45], [19.1, -0.82, 21.83, "O 2.01", 0.18, 2.99], [25.9, -0.19, 13.45, "O 1.73", 3.51, 8.06], [36.3, 0.37, 2.44, "Hf 1.80", 8.46, 14.16], [37.7, 0.4, 2.14, "Hf 1.81", 8.61, 14.32], [53.6, 0.29, 2.74, "O 1.97", 9.03, 13.31], [78.8, -0.27, 1.49, "O 2.65", 8.83, 14.63], [102.8, -0.94, 1.78, "O 3.15", 7.97, 14.84], [144.8, -2.16, 1.87, "O 3.34", 7.51, 14.35], [165.8, -2.78, 1.87, "O 3.69", 6.91, 14.56], [207.8, null, null, null, 8.25, 12.24]]}}, "the_hardest_collision": {"about": "The step with the greatest force on the projectile, before anything had left. Its potential energy counts from the slab at rest and the projectile far away, and is a single point in each method on r²SCAN's structures.", "fs": 36.3, "depth_Å": 0.37, "nearest_atom": "Hf", "distance_Å": 1.8, "r²SCAN_force_eV_per_Å": 30.7, "the_projectile's_kinetic_energy_eV": 2.44, "potential_energy_eV": {"r²SCAN": 14.16, "r²SCAN+rVV10": 13.9, "PBEsol": 13.29, "RPBE": 14.91, "HSE06": 14.33}, "the_methods'_spread": "1.62 eV, which is 6% of the impact's energy"}, "starting_structure": {"about": "36 atoms at and beneath the first contact, relaxed in r²SCAN. All places are in Cartesian Å, with x and y from the aim, and z from the host's top. The line of flight crosses x = y = 0 at z = 2.00.", "cell": [[11.87, 0.0, 0.0], [-4.945, 11.033, 0.0], [0.0, 0.0, 26.0]], "r²SCAN_gap_on_these_k-points_eV": 4.42, "atoms": ["O -0.51 -2.20 0.00", "O 0.15 5.15 0.00", "O -3.18 0.56 -0.44", "O 2.43 -3.12 -0.44", "O 3.09 4.24 -0.44", "O 3.02 0.48 -0.56", "O -3.25 -3.20 -0.56", "O -2.59 4.16 -0.56", "Hf -2.03 -1.33 -0.90", "Hf 4.23 2.35 -0.90", "O -0.75 0.35 -0.96", "O 0.04 2.67 -1.17", "O -0.62 -4.68 -1.17", "Hf -1.98 2.09 -1.18", "Hf 3.62 -1.58 -1.18", "Hf -5.03 0.66 -1.43", "Hf 0.58 -3.01 -1.43", "Hf 1.24 4.34 -1.43", "Hf 1.16 0.88 -1.48", "O 1.58 -1.12 -1.97", "O -4.02 2.55 -1.97", "O 2.39 2.46 -2.18", "O -3.88 -1.22 -2.18", "O -1.11 -2.08 -2.50", "O -1.93 1.74 -3.14", "O 3.68 -1.94 -3.14", "O 0.78 0.81 -3.54", "O 0.91 -2.97 -3.76", "Hf 1.93 -1.05 -4.08", "O 3.20 0.56 -4.22", "Hf 2.08 2.40 -4.30", "Hf -1.12 -2.53 -4.49", "O -2.25 -0.71 -4.62", "Hf -0.98 0.87 -4.77", "O 0.01 2.82 -5.07", "O 0.17 -0.96 -5.28"]}, "run_times": ["r²SCAN relaxation in VASP (144 atoms): 2,528 s on 32 vCPUs (Intel Xeon).", "single points of a free atom or molecule in VASP, in several spin states (r²SCAN) (1 atoms): 32 s on 16 vCPUs (AMD EPYC).", "a leg of a r²SCAN trajectory in VASP, 2 runs (145 atoms): 1,261 to 7,243 s each on 32 vCPUs (AMD EPYC).", "single points in VASP (r²SCAN, r²SCAN+rVV10, PBEsol, RPBE), 2 runs (144 to 145 atoms): 551 to 798 s each on 32 vCPUs (Intel Xeon).", "single points of a free atom or molecule in VASP, in several spin states (r²SCAN, r²SCAN+rVV10, PBEsol, RPBE) (1 atoms): 54 s on 16 vCPUs (AMD EPYC).", "r²SCAN relaxation in VASP, after an impact (144 atoms): 3,147 s on 32 vCPUs (AMD EPYC).", "r²SCAN single point in VASP, with Bader's charges by critic2 (144 atoms): 340 s on 32 vCPUs (Intel Xeon).", "single points in VASP (r²SCAN, HSE06), 2 runs (144 to 145 atoms): 2,764 to 3,649 s each on 32 vCPUs (AMD EPYC, Intel Xeon).", "single points of a free atom or molecule in VASP, in several spin states (r²SCAN, HSE06) (1 atoms): 52 s on 16 vCPUs (AMD EPYC)."]}